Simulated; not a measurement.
{"formula": "Ca4Pt4Si3", "space_group": "C2/c", "property": "Bader charges", "method": {"name": "r²SCAN, with Bader's analysis of the density", "program": "our DFT code", "known_error": "In our tests on over 100 crystals, our DFT code's and VASP's mean charges of an element differed by 0.01 e in the median, and by about 0.3 e at most, in perchlorates, where our DFT code's match a calculation with all the electrons."}, "notes": ["Sites are numbered by element in the order of the structure's list, and are given only where an element's atoms differ by 0.05 e or more.", "A Bader charge is not an oxidation state: in a salt it's usually smaller, and in an alloy it also counts how the atoms share the space.", "Our own script averages the atoms' charges, and gives any maximum of the density on a bond between two like atoms of a non-metal or metalloid to those atoms.", "Electrons between the atoms, as in an electride, count as an atom's unless the density has a maximum there.", "The values leave out spin–orbit coupling."], "values": {"mean_charges_e": {"Ca": 1.39, "Pt": -1.66, "Si": 0.36}, "charges_of_unlike_sites_e": {"Si1": 0.16, "Si2": 0.45}, "mean_basin_volumes_Å3": {"Ca": 13.3, "Pt": 28.2, "Si": 17.1}}, "structure": {"cell": {"a": 20.653, "b": 5.743, "c": 7.787, "beta": 109.68}, "sites": [["Ca", "8f", 0.068, 0.1332, 0.1763], ["Ca", "8f", 0.17, 0.3776, 0.9129], ["Pt", "8f", 0.0618, 0.3537, 0.5318], ["Pt", "8f", 0.2185, 0.1345, 0.3232], ["Si", "4e", 0, 0.5927, 0.25], ["Si", "8f", 0.1735, 0.1383, 0.5756]], "relaxed_in": "r²SCAN", "starting_structure": "a guess, made by putting other elements into another crystal's structure, and relaxing or resizing it with learned potentials"}, "ground_state": {"method": "r²SCAN", "program": "our DFT code", "energy_above_hull_meV_per_atom": 0, "magnetic_order": "none"}, "run_times": {"this_property": ["Our DFT code, r²SCAN single point with Bader charges (22 atoms, 200 k-points): 25 s on 16 vCPUs (AMD EPYC)."]}}